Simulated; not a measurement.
{"formula": "AgPtO3", "space_group": "Fd-3m", "property": "magnetic ground state among collinear orders", "method": {"name": "r²SCAN", "program": "dft", "known_error": "On oxides and halides that come out as metals without a U in our tests, it told rightly whether a magnet has a net moment or is an antiferromagnet in 25 of 44, and gave moments to 32 of 38 that have no magnetic order. Its competing phases and elements may have used any of our builds. Put on one zero, their energies agreed within 0.13 meV per atom in nine of ten, but about one magnetic run in fifty ended in another state."}, "notes": ["The moments are spins alone, and a site's is that within a sphere whose radius is about 0.4 of its atom's shortest bond.", "The values with spin–orbit coupling rest on a further run, with no atom moved and the spins started along c. All the others leave it out.", "Without a U, r²SCAN can turn an insulating oxide or halide with moments into a metal.", "r²SCAN can give a metal moments that are too large, or that the real one lacks, and can choose the wrong order."], "caution": "Some of these results are doubtful; see the notes after them.", "structure": {"origin_choice": 2, "cell": {"a": 10.036}, "sites": [["Ag", "16c", 0, 0, 0], ["Pt", "16d", 0.5, 0.5, 0.5], ["O", "48f", 0.4136, 0.125, 0.125]], "relaxed_in": "r²SCAN", "starting_structure": "a guess, made by putting other elements into another crystal's structure, and relaxing or resizing it with learned potentials"}, "values": {"magnetic_order": "ferromagnetic", "kind_of_order_is_decided_in_this_method": true, "net_moment_μB_per_formula_unit": 1.0, "magnetisation_T": 0.18, "site_moments_μB": {"Ag": 0.17, "Pt": 0.2, "O": 0.18}, "spin_polarisation_at_fermi_level_percent": -96, "whole_band_gap_of_the_insulating_spin_eV": 2.29, "with_spin_orbit": {"sizes_of_spin_moments_μB": {"Ag": 0.16, "Pt": 0.19, "O": 0.17}, "net_spin_moment_μB_per_formula_unit": 0.93}, "without_it_on_the_same_k_points": {"sizes_of_spin_moments_μB": {"Ag": 0.17, "Pt": 0.2, "O": 0.18}, "net_spin_moment_μB_per_formula_unit": 1.0}, "list_of_orders": [{"order": "parallel spins", "energy_meV_per_magnetic_atom": 0}, {"order": "spins opposed in 1/8 of the O–Pt pairs at 1.97 Å, 1/4 of the Ag–Ag pairs at 3.55 Å and half of the O–O pairs at 4.24 Å (0.2 μB on only 1/4 of the Ag, 0.2 μB on only 1/4 of the Pt and 0.2 μB on only half of the O)", "energy_meV_per_magnetic_atom": 14.5}, {"order": "spins opposed in none of the O–Pt pairs at 1.97 Å, 1/3 of the Ag–Ag pairs at 3.55 Å and 1/3 of the O–O pairs at 4.24 Å (0.1 μB on Ag and 0.2 μB on only half of the O)", "energy_meV_per_magnetic_atom": 19.7}]}, "ground_state": {"method": "r²SCAN", "program": "dft", "energy_above_hull_meV_per_atom": 36}, "notes_on_the_results": {"notes": ["By their coarse meshes of k-points, the list's energies can be several meV off.", "The polarisation is averaged over about 0.1 eV, and is negative since it favours the minority spin.", "The crystal lies 36 meV per atom above another structure of this formula, one from our own calculations in space group Cmmm.", "This is the lowest state found from 12 collinear starts. The list's distances and energies, per Ag or Pt atom, are from rougher runs with fewer k-points, on the structure relaxed from parallel spins. With the two compared states relaxed and with the full k-points, the best other state lies 12.5 meV per Ag or Pt atom higher. The list leaves out further states, from +22 up.", "The Ag and Pt ions lie on a symmetry axis and, by a rough count from the net moment, may have their d level partly filled, and no run started from a Jahn–Teller distortion that alternates from ion to ion. So r²SCAN could have missed a gap that needs such a distortion, or an order of the orbitals or charges.", "It is a half-metal, with its gap in the majority spin."]}}